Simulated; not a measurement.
{"series": "Adsorption of the compounds MF6 on amorphous Al₂O₃ with 7.2 F per nm²", "what_changes": "the central atom M", "about": "These values are gathered from the members' own records, and the series may have further members that aren't given here. A pair of members is compared in the methods that have both. The methods disagree on it if two put it in opposite orders, each by more than any stated margin, and it's otherwise too close to tell if one is within that margin. Signs are counted likewise. A percentage is null where the mean size is within the margin. Agreement between methods doesn't show that they're right.", "quantities": [{"quantity": "adsorption energy, in eV", "methods_and_checks": ["Plane-wave PAW DFT, with one adsorbate in a periodic slab's cell. A learned potential proposed the poses, r²SCAN+rVV10 relaxed the best, and the other functionals took its lowest structure, which they relaxed again on metals and left as it was elsewhere, so another form may be lower in them. Each value is for the lowest structure found in which the adsorbate stays whole, counted from the clean slab and the free adsorbate, and is negative for binding. A member that reacted in every start, or in effect in its lowest structure, is missing. Reactions weren't searched for and no barrier was calculated, so a member with no remark on a lower product may be only metastable too. Members can also differ in their cell, as each one's coverage shows, and unlike surfaces in their slab's thickness and in how fully they're ended."], "members": [{"member": "SF6", "note": "0.9 per nm²; F partly bonded to the surface's Al at 2.19 Å; counted from a metastable form of the clean slab; its class is unchecked against measurements", "r²SCAN+rVV10": -0.46, "rev-vdW-DF2": -0.31, "RPBE-D3": -0.27, "HSE06-D3": -0.37, "ωB97M-V": -0.43}, {"member": "MoF6", "note": "0.9 per nm²; Mo bonded to the surface's O at 1.87 Å, with 1 Al–O and 1 Al–F bonds of the slab opened; counted from a metastable form of the clean slab; the search also met a lower product of a reaction, at -2.58 eV in r²SCAN+rVV10; its class is unchecked against measurements", "r²SCAN+rVV10": -2.21, "rev-vdW-DF2": -1.65, "RPBE-D3": -1.42, "HSE06-D3": -2.02, "ωB97M-V": -2.1}, {"member": "WF6", "note": "0.9 per nm²; W bonded to the surface's O at 1.89 Å, with 1 Al–O and 1 Al–F bonds of the slab opened; counted from a metastable form of the clean slab; its class is unchecked against measurements", "r²SCAN+rVV10": -2.09, "rev-vdW-DF2": -1.54, "RPBE-D3": -1.23, "HSE06-D3": -1.94, "ωB97M-V": -2.0}], "agreement": {"margin": 0.05, "all methods": {"on_each_member's_sign": {"agree": 3, "disagree": 0}, "on_each_pair's_order": {"agree": 3, "disagree": 0}}, "rev-vdW-DF2 against r²SCAN+rVV10": {"on_each_member's_sign": {"agree": 3, "disagree": 0}, "on_each_pair's_order": {"agree": 3, "disagree": 0}, "mean_difference": 0.42, "mean_absolute_difference_as_percent_of_the_mean_size": 26.5, "mean_absolute_difference_in_changes_between_members_as_percent_of_their_mean_size": 23.4}, "RPBE-D3 against r²SCAN+rVV10": {"on_each_member's_sign": {"agree": 3, "disagree": 0}, "on_each_pair's_order": {"agree": 3, "disagree": 0}, "mean_difference": 0.613, "mean_absolute_difference_as_percent_of_the_mean_size": 38.7, "mean_absolute_difference_in_changes_between_members_as_percent_of_their_mean_size": 38.3}, "HSE06-D3 against r²SCAN+rVV10": {"on_each_member's_sign": {"agree": 3, "disagree": 0}, "on_each_pair's_order": {"agree": 3, "disagree": 0}, "mean_difference": 0.143, "mean_absolute_difference_as_percent_of_the_mean_size": 9.0, "mean_absolute_difference_in_changes_between_members_as_percent_of_their_mean_size": 5.7}, "ωB97M-V against r²SCAN+rVV10": {"on_each_member's_sign": {"agree": 3, "disagree": 0}, "on_each_pair's_order": {"agree": 3, "disagree": 0}, "mean_difference": 0.0767, "mean_absolute_difference_as_percent_of_the_mean_size": 4.8, "mean_absolute_difference_in_changes_between_members_as_percent_of_their_mean_size": 4.6}}}]}